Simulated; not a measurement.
{"formula": "Nb2Mo4Si5", "space_group": "Ibam", "property": "orbital make-up of the electronic states", "method": {"name": "r²SCAN, with Löwdin's projections of the states", "program": "our DFT code", "known_error": "In our tests on 61 crystals, our DFT code and VASP agreed within 0.05 eV on a centre and 1 point on a share nine times in ten, but another choice of orbitals often changes a share by 10 to 60% of itself, and typically moves a centre by 0.1 eV, or by 0.3 for an early metal's d and 0.7 for a metal's p."}, "notes": ["Our DFT code projects the states on free atoms' orbitals, made orthogonal by Löwdin's method, and our own script averages over energy, so counts and shares are approximate.", "A shell's centre is the mean energy of the middle 80% of its filled states, over all its element's atoms, and its marks are the means around their 10% and 90% points. Its count includes its share of the bonds, so a formally empty shell has one too.", "Energies are from the Fermi level, and states are counted down to −17 eV. A shell may have gaps between its marks, so its centre is a mean and needn't be a level. Weight in a distant band can pull a mark far out, and the centre too.", "Densities of states are of both spins, and are converged to about 5%, except beside narrow peaks and in dips. Those at the Fermi level are averaged over about 0.1 eV, so beside a steep edge they take in its tail.", "The rest of the states lies in shells that aren't named, such as most elements' outer s, or in no orbital, as between the atoms. Most metals' empty p shells aren't projected on, so their neighbours' counts and shares take in part of that weight."], "values": {"filled_shells": {"Nb 4d": {"electrons_per_atom": 4.3, "centre_eV": -2.76, "lower_mark_eV": -6.5, "upper_mark_eV": -0.4}, "Mo 4d": {"electrons_per_atom": 5.5, "centre_eV": -3.06, "lower_mark_eV": -6.6, "upper_mark_eV": -0.6}, "Si 3p": {"electrons_per_atom": 2.7, "centre_eV": -4.26, "lower_mark_eV": -7.6, "upper_mark_eV": -2.1}}, "states_at_the_fermi_level_per_eV_per_atom": 0.59, "mean_states_per_eV_per_atom_in_ranges_from_the_fermi_level": {"−1.5 to 0 eV": 0.5, "−0.3 to 0 eV": 0.67, "0 to 0.3 eV": 0.62, "0 to 1.5 eV": 0.56}, "shares_at_the_fermi_level_percent": {"Mo 4d": 57, "Nb 4d": 31, "Si 3p": 7, "the rest": 6}, "states_at_the_fermi_level_per_eV_per_atom_of_its_element": {"Nb 4d": 1.0, "Mo 4d": 0.93, "Si 3p": 0.087}}, "structure": {"cell": {"a": 7.761, "b": 16.301, "c": 5.072}, "sites": [["Nb", "8j", 0.1199, 0.1416, 0], ["Mo", "8g", 0, 0.3076, 0.25], ["Mo", "8j", 0.2469, 0.4388, 0], ["Si", "4a", 0, 0, 0.25], ["Si", "8j", 0.0794, 0.5635, 0], ["Si", "8j", 0.2055, 0.7882, 0]], "relaxed_in": "r²SCAN", "starting_structure": "a guess, made by putting other elements into another crystal's structure, and relaxing or resizing it with learned potentials"}, "ground_state": {"method": "r²SCAN", "program": "our DFT code", "energy_above_hull_meV_per_atom": 23, "magnetic_order": "none"}, "notes_on_the_results": {"notes": ["Within 1.5 eV of the Fermi level the density of states, per eV and atom and averaged over about 0.1 eV, is highest (0.69) at −0.25 eV. Within 1.5 eV of the Fermi level it is lowest (0.34) at −1.25 eV."]}, "run_times": {"this_property": ["Our DFT code, r²SCAN single point with density of states (22 atoms, 8×8×8 k-mesh, 14×14×14 k-mesh for the density of states): 1.7 min on 16 vCPUs (AMD EPYC)."]}}